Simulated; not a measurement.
{"material": "C2/m BiSe₂(10-1) on P3₁21 Te(10-10)", "family": "junctions of semiconductors and insulators", "design": {"substrate": "Te", "film": "BiSe2", "fit": 1}, "method": "One abrupt interface between two stoichiometric slabs in vacuum, at 0 K, with the film strained to the substrate. Indices are on the axes of each space group's standard setting. Each crystal was relaxed beforehand in r²SCAN+rVV10 in VASP. The learned potential PET-MAD ranked its faces and endings, and with D3 chose the arrangement, and but for magnetic metals and some other magnets set the film's thinning and inner displacements and each slab's far face, which DFT holds as they are. r²SCAN+rVV10 in our DFT code (PAW, 480 eV, dipole correction) relaxed up to 6 Å on each side of the interface, and the same atoms of each slab alone, for up to three pairs of endings. The values are those of the pair with the highest work of separation less the cost of its two cuts, which is the potential's less what the bare slabs gain in DFT. Band edges are those of the unstrained bulk crystals in HSE06, plus any spin–orbit shift, lined up by the atoms' potentials in each slab's middle, and followed to the interface along any field there. The spin–orbit shifts of Te and BiSe₂ are HSE06's own, on that build. They're how far the whole zone's edges move, against the mean potential, when the coupling is turned on.", "check_against_measurements": {"summary": "The valence offsets were compared with published measurements on 103 pairs, whatever face was measured, and the conduction offsets on 40, many of them derived from measured gaps. They were 0.91 and 0.93 eV off (root mean square). Half of the valence offsets were within 0.38 eV, but 19 missed by over 1 eV, and the worst by 3.9 eV. Sorted afterwards, those with a face that is said to be made neutral by a partly filled plane, or with a warning of a field, did no better than predicting no change, and those with a gap of over 6 eV were about 1.2 eV off. The work and the dipole are unchecked. About a fifth of the library was added after this comparison: most of its magnets, ordered alloys and semimetals, every crystal of over 24 atoms, and those with Pr, Nd or a noble gas.", "properties": {"valence offset": {"bar": "missed, with a mean error in a change of 0.92 eV, against a bar of 0.35 and 1.76 for predicting no change", "least_change_taken_as_resolved": "0.95 eV"}, "conduction offset": {"bar": "missed, with a mean error in a change of 0.70 eV, against a bar of 0.35 and 1.42 for predicting no change", "least_change_taken_as_resolved": "0.95 eV"}}}, "known_limit": "Our DFT code often warns that a k-mesh, which is shifted off Γ, lacks the crystal's symmetry. For 107 bulk crystals with that warning, the HSE06 gaps were within 0.1 eV of VASP's. Its effect on the slabs is untested.", "warnings": ["Nothing tests how far the two crystals would react in time, or whether this interface could be grown. Other faces, endings or oxygen contents can give very different values."], "caution": "Some of these results are doubtful; see the notes after them.", "substrate": {"formula": "Te", "space_group": "P3_121", "lattice_lengths_A": [4.467, 4.467, 5.95], "face": "(10-10)", "cells_in_the_ending": 1, "outer_planes_before_relaxing": "Te, Te at 1.0 Å, Te at 2.1 Å", "hse06_gap_eV": 0.36, "r2scan_rvv10_gap_without_spin_orbit_coupling_eV": 0.34, "spin_orbit_coupling_included": true, "bare_ionisation_energy_eV": 4.67, "bare_electron_affinity_eV": 4.31}, "film": {"formula": "BiSe2", "space_group": "C2/m", "lattice_lengths_A": [16.756, 4.162, 12.138], "face": "(10-1)", "cells_in_the_ending": 1, "outer_planes_before_relaxing": "Bi, Se at 0.4 Å, Se at 1.0 Å, BiSe at 1.4 Å", "on_the_relaxed_bare_face": "each element's outermost atom lies at a depth of 0.0 Å for Se and 1.0 Å for Bi", "note": "The lattice lengths are the unstrained crystal's, and the bare levels the strained film's.", "hse06_gap_eV": 0.7, "r2scan_rvv10_gap_without_spin_orbit_coupling_eV": 1.05, "spin_orbit_coupling_included": true, "bare_ionisation_energy_eV": 5.7, "bare_electron_affinity_eV": 5.0}, "fit": "3 cells of BiSe₂(10-1) on 6 of Te(10-10), with [010] along [0001], in 159.5 Å² and 252 atoms; the film is strained by −0.4% and −4.7% in the plane and +2.3% along its normal", "values": {"valence_offset_eV": -0.59, "conduction_offset_eV": -0.24, "work_of_separation_J_per_m2": 0.27, "shortest_distance_across_A": 3.06, "interface_dipole_eV": 0.45, "alignment": "staggered (type II), with the lower conduction edge in BiSe₂ and the higher valence edge in Te"}, "standard_errors": {}, "definitions": {"valence_offset_eV": "The film's valence edge less the substrate's.", "conduction_offset_eV": "The film's conduction edge less the substrate's.", "work_of_separation_J_per_m2": "The energy to part the interface into two relaxed slabs, with the film still strained.", "shortest_distance_across_A": "The shortest distance between an atom of the substrate and one of the film.", "interface_dipole_eV": "How far joining raises the film's levels against the substrate's, from where a common vacuum level puts them."}, "search": ["the learned potential PET-MAD, with D3's dispersion, relaxed 32 placings, and has a work of separation of 0.28 J/m² for this one", "Te ends, before relaxing and in one cell of its face, in Te, Te at 1.0 Å, Te at 2.1 Å", "BiSe₂ ends, before relaxing and in one cell of its face, in Bi, Se at 0.4 Å, Se at 1.0 Å, BiSe at 1.4 Å"], "other_endings": [], "bonding": "shortest distance across 3.06 Å (Se–Te, the film's atom first); contacts within 1.17 times their covalent radii and 0.7 Å of both atoms' shortest: Bi–Te 0.6 per nm² at 3.31 Å", "structure": {"cell_A": [[0.0, 11.901, 0.0], [-13.4, 0.0, 0.0], [0.0, 0.0, 61.44]], "symbols": "Te Te Te Te Te Te Te Te Te Te Te Te Te Te Te Te Te Te Te Te Te Te Te Te Te Te Te Te Te Te Te Te Te Te Te Te Te Te Te Te Te Te Te Te Te Te Te Te Te Te Te Te Te Te Te Te Te Te Te Te Te Te Te Te Te Te Te Te Te Te Te Te Te Te Te Te Te Te Te Te Te Te Te Te Te Te Te Te Te Te Te Te Te Te Te Te Te Te Te Te Te Te Te Te Te Te Te Te Bi Se Se Bi Se Se Se Se Bi Se Se Bi Bi Se Se Bi Se Se Se Se Bi Se Se Bi Bi Se Se Bi Se Se Se Se Bi Se Se Bi Bi Se Se Bi Se Se Se Se Bi Se Se Bi Bi Se Se Bi Se Se Se Se Bi Se Se Bi Bi Se Se Bi Se Se Se Se Bi Se Se Bi Bi Se Se Bi Se Se Se Se Bi Se Se Bi Bi Se Se Bi Se Se Se Se Bi Se Se Bi Bi Se Se Bi Se Se Se Se Bi Se Se Bi Bi Se Se Bi Se Se Se Se Bi Se Se Bi Bi Se Se Bi Se Se Se Se Bi Se Se Bi Bi Se Se Bi Se Se Se Se Bi Se Se Bi", "substrate_atoms": 108, "positions_from_the_learned_potential_A": [[-6.18, 11.79, 6.95], [-7.86, 1.9, 7.86], [-6.12, 3.88, 8.97], [-8.36, 11.89, 10.87], [-5.65, 1.98, 11.88], [-8.34, 3.97, 12.91], [-6.11, 0.0, 14.72], [-7.88, 1.98, 15.75], [-6.11, 3.97, 16.78], [-8.34, 0.0, 18.59], [-5.65, 1.98, 19.62], [-8.34, 3.97, 20.64], [-6.11, 0.0, 22.46], [-7.88, 1.98, 23.49], [-6.1, 3.97, 24.52], [-8.35, 0.07, 26.42], [-5.78, 2.03, 27.6], [-8.43, 4.1, 28.36], [-6.18, 5.84, 6.95], [-7.86, 7.85, 7.86], [-6.12, 9.83, 8.97], [-8.36, 5.94, 10.87], [-5.65, 7.93, 11.88], [-8.34, 9.92, 12.91], [-6.11, 5.95, 14.72], [-7.88, 7.93, 15.75], [-6.11, 9.92, 16.78], [-8.34, 5.95, 18.59], [-5.65, 7.93, 19.62], [-8.34, 9.92, 20.64], [-6.11, 5.95, 22.46], [-7.88, 7.93, 23.49], [-6.11, 9.93, 24.54], [-8.34, 5.95, 26.24], [-5.72, 7.9, 27.36], [-8.31, 9.9, 28.39], [-1.72, 11.79, 6.95], [-3.4, 1.9, 7.86], [-1.65, 3.88, 8.97], [-3.89, 11.89, 10.87], [-1.18, 1.98, 11.88], [-3.87, 3.97, 12.91], [-1.64, 0.0, 14.72], [-3.42, 1.98, 15.75], [-1.64, 3.97, 16.78], [-3.87, 0.0, 18.59], [-1.18, 1.98, 19.62], [-3.87, 3.97, 20.64], [-1.64, 0.0, 22.46], [-3.42, 1.98, 23.49], [-1.65, 3.96, 24.47], [-4.01, 0.04, 26.56], [-1.31, 2.1, 27.41], [-4.3, 4.2, 28.69], [-1.72, 5.84, 6.95], [-3.4, 7.85, 7.86], [-1.65, 9.83, 8.97], [-3.89, 5.94, 10.87], [-1.18, 7.93, 11.88], [-3.87, 9.92, 12.91], [-1.64, 5.95, 14.72], [-3.42, 7.93, 15.75], [-1.64, 9.92, 16.78], [-3.87, 5.95, 18.59], [-1.18, 7.93, 19.62], [-3.87, 9.92, 20.64], [-1.64, 5.95, 22.46], [-3.42, 7.93, 23.49], [-1.69, 9.93, 24.5], [-3.91, 5.93, 26.45], [-1.33, 7.99, 27.41], [-4.09, 9.88, 28.56], [-10.65, 11.79, 6.95], [-12.33, 1.9, 7.86], [-10.58, 3.88, 8.97], [-12.83, 11.89, 10.87], [-10.12, 1.98, 11.88], [-12.81, 3.97, 12.91], [-10.57, 0.0, 14.72], [-12.35, 1.98, 15.75], [-10.57, 3.97, 16.78], [-12.81, 0.0, 18.59], [-10.12, 1.98, 19.62], [-12.81, 3.97, 20.64], [-10.57, 0.0, 22.46], [-12.35, 1.98, 23.49], [-10.6, 3.99, 24.54], [-12.94, 0.18, 26.37], [-10.08, 2.05, 27.48], [-12.97, 4.18, 28.39], [-10.65, 5.84, 6.95], [-12.33, 7.85, 7.86], [-10.58, 9.83, 8.97], [-12.83, 5.94, 10.87], [-10.12, 7.93, 11.88], [-12.81, 9.92, 12.91], [-10.57, 5.95, 14.72], [-12.35, 7.93, 15.75], [-10.57, 9.92, 16.78], [-12.81, 5.95, 18.59], [-10.12, 7.93, 19.62], [-12.81, 9.92, 20.64], [-10.57, 5.95, 22.46], [-12.35, 7.93, 23.49], [-10.61, 9.95, 24.54], [-12.91, 6.09, 26.31], [-10.01, 7.94, 27.39], [-12.89, 9.97, 28.33], [-8.47, 2.04, 54.11], [-12.74, 9.54, 54.49], [-6.1, 1.36, 53.45], [-0.31, 11.53, 52.86], [-2.6, 1.59, 52.94], [-8.74, 0.09, 52.19], [-10.91, 11.43, 51.32], [-3.4, 9.47, 50.71], [-5.58, 11.46, 50.57], [-0.09, 1.62, 50.11], [-7.48, 1.56, 49.47], [-10.94, 1.54, 49.15], [-1.17, 11.5, 48.27], [-4.62, 11.48, 47.95], [-12.01, 11.46, 47.28], [-6.47, 9.5, 46.93], [-8.67, 11.47, 46.79], [-1.19, 9.54, 46.1], [-3.35, 1.51, 45.17], [-9.26, 11.48, 44.48], [-11.46, 1.57, 44.35], [-5.92, 11.5, 44.0], [-13.32, 11.48, 43.33], [-3.36, 11.46, 43.01], [-6.99, 1.58, 42.12], [-10.44, 9.5, 41.8], [-4.43, 1.54, 41.14], [-12.29, 11.48, 40.78], [-1.09, 1.56, 40.65], [-7.01, 11.52, 39.96], [-9.16, 11.43, 39.02], [-1.68, 9.49, 38.34], [-3.88, 11.48, 38.21], [-11.74, 1.58, 37.85], [-5.73, 1.56, 37.19], [-9.18, 1.54, 36.87], [-12.85, 11.47, 35.96], [-2.9, 11.45, 35.67], [-10.26, 11.43, 35.05], [-4.81, 9.51, 34.65], [-6.96, 11.54, 34.34], [-13.14, 9.55, 33.85], [-1.51, 0.96, 33.01], [-7.89, 11.37, 32.16], [-9.98, 1.52, 32.56], [-3.2, 0.09, 30.52], [-11.21, 11.55, 30.82], [-0.77, 10.82, 31.19], [-8.47, 9.97, 54.11], [-12.74, 5.57, 54.49], [-6.1, 9.3, 53.45], [-0.31, 7.56, 52.86], [-2.6, 9.52, 52.94], [-8.74, 8.02, 52.19], [-10.91, 7.46, 51.32], [-3.4, 5.5, 50.71], [-5.58, 7.49, 50.57], [-0.09, 9.55, 50.11], [-7.48, 9.49, 49.47], [-10.94, 9.47, 49.15], [-1.17, 7.53, 48.27], [-4.62, 7.51, 47.95], [-12.01, 7.49, 47.28], [-6.47, 5.53, 46.93], [-8.67, 7.51, 46.79], [-1.19, 5.57, 46.1], [-3.35, 9.45, 45.17], [-9.26, 7.51, 44.48], [-11.46, 9.5, 44.35], [-5.92, 7.53, 44.0], [-13.32, 7.51, 43.33], [-3.36, 7.49, 43.01], [-6.99, 9.51, 42.12], [-10.44, 5.53, 41.8], [-4.43, 9.47, 41.14], [-12.29, 7.51, 40.78], [-1.09, 9.49, 40.65], [-7.01, 7.55, 39.96], [-9.16, 7.46, 39.02], [-1.68, 5.53, 38.34], [-3.88, 7.52, 38.21], [-11.74, 9.52, 37.85], [-5.73, 9.49, 37.19], [-9.18, 9.47, 36.87], [-12.93, 7.6, 35.98], [-2.9, 7.52, 35.65], [-10.35, 7.47, 35.04], [-4.75, 5.5, 34.59], [-7.04, 7.47, 34.24], [-13.02, 5.52, 33.93], [-2.27, 8.56, 32.22], [-8.0, 7.49, 32.05], [-10.41, 9.44, 32.51], [-3.85, 7.49, 30.72], [-11.58, 7.41, 30.88], [-1.12, 6.63, 30.63], [-8.47, 6.01, 54.11], [-12.74, 1.6, 54.49], [-6.1, 5.33, 53.45], [-0.31, 3.59, 52.86], [-2.6, 5.55, 52.94], [-8.74, 4.06, 52.19], [-10.91, 3.5, 51.32], [-3.4, 1.54, 50.71], [-5.58, 3.52, 50.57], [-0.09, 5.59, 50.11], [-7.48, 5.52, 49.47], [-10.94, 5.51, 49.15], [-1.17, 3.56, 48.27], [-4.62, 3.55, 47.95], [-12.01, 3.52, 47.28], [-6.47, 1.56, 46.93], [-8.67, 3.54, 46.79], [-1.19, 1.6, 46.1], [-3.35, 5.48, 45.17], [-9.26, 3.54, 44.48], [-11.46, 5.53, 44.35], [-5.92, 3.57, 44.0], [-13.32, 3.54, 43.33], [-3.36, 3.52, 43.01], [-6.99, 5.55, 42.12], [-10.44, 1.56, 41.8], [-4.43, 5.5, 41.14], [-12.29, 3.55, 40.78], [-1.09, 5.52, 40.65], [-7.01, 3.59, 39.96], [-9.16, 3.5, 39.02], [-1.68, 1.56, 38.34], [-3.88, 3.55, 38.21], [-11.74, 5.55, 37.85], [-5.73, 5.53, 37.19], [-9.18, 5.51, 36.87], [-12.94, 3.59, 36.17], [-2.87, 3.55, 35.66], [-10.38, 3.51, 35.08], [-4.76, 1.63, 34.54], [-6.96, 3.54, 34.56], [-12.88, 1.7, 33.97], [-1.66, 4.97, 32.83], [-7.87, 3.57, 32.36], [-10.19, 5.48, 32.51], [-4.4, 3.45, 31.93], [-11.04, 3.44, 30.89], [-2.14, 2.6, 30.87]], "relaxed_positions_A": [[-6.18, 11.79, 6.95], [-7.86, 1.9, 7.86], [-6.12, 3.88, 8.97], [-8.36, 11.89, 10.87], [-5.65, 1.98, 11.88], [-8.34, 3.97, 12.91], [-6.11, 0.0, 14.72], [-7.88, 1.98, 15.75], [-6.11, 3.97, 16.78], [-8.34, 0.0, 18.59], [-5.65, 1.98, 19.62], [-8.34, 3.97, 20.64], [-6.11, 0.0, 22.46], [-7.88, 1.98, 23.49], [-6.11, 3.96, 24.5], [-8.34, 0.04, 26.4], [-5.77, 2.01, 27.55], [-8.4, 4.07, 28.33], [-6.18, 5.84, 6.95], [-7.86, 7.85, 7.86], [-6.12, 9.83, 8.97], [-8.36, 5.94, 10.87], [-5.65, 7.93, 11.88], [-8.34, 9.92, 12.91], [-6.11, 5.95, 14.72], [-7.88, 7.93, 15.75], [-6.11, 9.92, 16.78], [-8.34, 5.95, 18.59], [-5.65, 7.93, 19.62], [-8.34, 9.92, 20.64], [-6.11, 5.95, 22.46], [-7.88, 7.93, 23.49], [-6.11, 9.93, 24.53], [-8.32, 5.94, 26.21], [-5.7, 7.88, 27.32], [-8.32, 9.9, 28.36], [-1.72, 11.79, 6.95], [-3.4, 1.9, 7.86], [-1.65, 3.88, 8.97], [-3.89, 11.89, 10.87], [-1.18, 1.98, 11.88], [-3.87, 3.97, 12.91], [-1.64, 0.0, 14.72], [-3.42, 1.98, 15.75], [-1.64, 3.97, 16.78], [-3.87, 0.0, 18.59], [-1.18, 1.98, 19.62], [-3.87, 3.97, 20.64], [-1.64, 0.0, 22.46], [-3.42, 1.98, 23.49], [-1.65, 3.97, 24.48], [-3.99, 0.02, 26.54], [-1.3, 2.06, 27.37], [-4.28, 4.19, 28.6], [-1.72, 5.84, 6.95], [-3.4, 7.85, 7.86], [-1.65, 9.83, 8.97], [-3.89, 5.94, 10.87], [-1.18, 7.93, 11.88], [-3.87, 9.92, 12.91], [-1.64, 5.95, 14.72], [-3.42, 7.93, 15.75], [-1.64, 9.92, 16.78], [-3.87, 5.95, 18.59], [-1.18, 7.93, 19.62], [-3.87, 9.92, 20.64], [-1.64, 5.95, 22.46], [-3.42, 7.93, 23.49], [-1.69, 9.94, 24.5], [-3.89, 5.93, 26.38], [-1.34, 8.0, 27.37], [-4.07, 9.86, 28.51], [-10.65, 11.79, 6.95], [-12.33, 1.9, 7.86], [-10.58, 3.88, 8.97], [-12.83, 11.89, 10.87], [-10.12, 1.98, 11.88], [-12.81, 3.97, 12.91], [-10.57, 0.0, 14.72], [-12.35, 1.98, 15.75], [-10.57, 3.97, 16.78], [-12.81, 0.0, 18.59], [-10.12, 1.98, 19.62], [-12.81, 3.97, 20.64], [-10.57, 0.0, 22.46], [-12.35, 1.98, 23.49], [-10.59, 3.98, 24.53], [-12.9, 0.14, 26.34], [-10.09, 2.04, 27.43], [-12.96, 4.14, 28.33], [-10.65, 5.84, 6.95], [-12.33, 7.85, 7.86], [-10.58, 9.83, 8.97], [-12.83, 5.94, 10.87], [-10.12, 7.93, 11.88], [-12.81, 9.92, 12.91], [-10.57, 5.95, 14.72], [-12.35, 7.93, 15.75], [-10.57, 9.92, 16.78], [-12.81, 5.95, 18.59], [-10.12, 7.93, 19.62], [-12.81, 9.92, 20.64], [-10.57, 5.95, 22.46], [-12.35, 7.93, 23.49], [-10.6, 9.94, 24.54], [-12.9, 6.08, 26.3], [-10.01, 7.93, 27.36], [-12.88, 9.95, 28.29], [-8.47, 2.04, 54.11], [-12.74, 9.54, 54.5], [-6.11, 1.37, 53.45], [-0.31, 11.53, 52.86], [-2.61, 1.59, 52.95], [-8.74, 0.09, 52.19], [-10.91, 11.43, 51.32], [-3.4, 9.47, 50.72], [-5.59, 11.46, 50.57], [-0.09, 1.62, 50.11], [-7.49, 1.56, 49.47], [-10.94, 1.54, 49.16], [-1.17, 11.5, 48.27], [-4.62, 11.48, 47.95], [-12.02, 11.46, 47.29], [-6.48, 9.5, 46.93], [-8.68, 11.48, 46.8], [-1.19, 9.54, 46.11], [-3.35, 1.51, 45.17], [-9.26, 11.48, 44.49], [-11.46, 1.57, 44.36], [-5.92, 11.5, 44.0], [-13.32, 11.48, 43.34], [-3.36, 11.46, 43.01], [-6.99, 1.58, 42.13], [-10.44, 9.5, 41.81], [-4.44, 1.54, 41.14], [-12.3, 11.48, 40.79], [-1.1, 1.56, 40.65], [-7.01, 11.52, 39.96], [-9.17, 11.43, 39.03], [-1.68, 9.5, 38.34], [-3.88, 11.49, 38.21], [-11.74, 1.58, 37.85], [-5.74, 1.56, 37.19], [-9.18, 1.54, 36.87], [-12.85, 11.48, 35.98], [-2.9, 11.43, 35.67], [-10.27, 11.44, 35.07], [-4.82, 9.51, 34.65], [-6.97, 11.53, 34.34], [-13.15, 9.56, 33.85], [-1.49, 0.99, 32.99], [-7.83, 11.38, 32.13], [-9.9, 1.5, 32.54], [-3.24, 0.09, 30.54], [-11.22, 11.56, 30.83], [-0.81, 10.84, 31.19], [-8.47, 9.98, 54.11], [-12.74, 5.57, 54.5], [-6.11, 9.3, 53.45], [-0.31, 7.56, 52.86], [-2.61, 9.52, 52.95], [-8.74, 8.02, 52.19], [-10.91, 7.47, 51.32], [-3.4, 5.51, 50.72], [-5.59, 7.49, 50.57], [-0.09, 9.55, 50.11], [-7.49, 9.49, 49.47], [-10.94, 9.48, 49.16], [-1.17, 7.53, 48.27], [-4.62, 7.52, 47.95], [-12.02, 7.49, 47.29], [-6.48, 5.53, 46.93], [-8.68, 7.51, 46.8], [-1.19, 5.57, 46.11], [-3.35, 9.45, 45.17], [-9.26, 7.51, 44.49], [-11.46, 9.5, 44.36], [-5.92, 7.53, 44.0], [-13.32, 7.51, 43.34], [-3.36, 7.49, 43.01], [-6.99, 9.52, 42.13], [-10.44, 5.53, 41.81], [-4.44, 9.47, 41.14], [-12.3, 7.52, 40.79], [-1.1, 9.49, 40.65], [-7.01, 7.56, 39.96], [-9.17, 7.46, 39.03], [-1.68, 5.53, 38.34], [-3.88, 7.52, 38.21], [-11.74, 9.52, 37.85], [-5.74, 9.5, 37.19], [-9.18, 9.48, 36.87], [-12.93, 7.6, 36.0], [-2.91, 7.52, 35.64], [-10.35, 7.49, 35.06], [-4.77, 5.5, 34.58], [-7.06, 7.47, 34.23], [-13.0, 5.52, 33.94], [-2.31, 8.55, 32.23], [-7.97, 7.5, 32.03], [-10.47, 9.43, 32.49], [-3.86, 7.48, 30.74], [-11.56, 7.4, 30.9], [-1.14, 6.63, 30.66], [-8.47, 6.01, 54.11], [-12.74, 1.6, 54.5], [-6.11, 5.33, 53.45], [-0.31, 3.6, 52.86], [-2.61, 5.55, 52.95], [-8.74, 4.06, 52.19], [-10.91, 3.5, 51.32], [-3.4, 1.54, 50.72], [-5.59, 3.53, 50.57], [-0.09, 5.59, 50.11], [-7.49, 5.52, 49.47], [-10.94, 5.51, 49.16], [-1.17, 3.57, 48.27], [-4.62, 3.55, 47.95], [-12.02, 3.52, 47.29], [-6.48, 1.56, 46.93], [-8.68, 3.54, 46.8], [-1.19, 1.61, 46.11], [-3.35, 5.48, 45.17], [-9.26, 3.55, 44.49], [-11.46, 5.54, 44.36], [-5.92, 3.57, 44.0], [-13.32, 3.55, 43.34], [-3.36, 3.53, 43.01], [-6.99, 5.55, 42.13], [-10.44, 1.57, 41.81], [-4.44, 5.51, 41.14], [-12.3, 3.55, 40.79], [-1.1, 5.52, 40.65], [-7.01, 3.59, 39.96], [-9.17, 3.5, 39.03], [-1.68, 1.56, 38.34], [-3.88, 3.55, 38.21], [-11.74, 5.55, 37.85], [-5.74, 5.53, 37.19], [-9.18, 5.51, 36.87], [-12.95, 3.6, 36.16], [-2.88, 3.55, 35.65], [-10.38, 3.51, 35.1], [-4.77, 1.63, 34.54], [-6.96, 3.53, 34.58], [-12.86, 1.68, 33.97], [-1.66, 4.98, 32.85], [-7.82, 3.56, 32.36], [-10.11, 5.46, 32.52], [-4.41, 3.47, 31.96], [-10.97, 3.44, 30.91], [-2.19, 2.62, 30.84]], "largest_force_eV_per_A": 0.047}, "notes_on_the_results": {"warnings": ["The joined cell has rearranged, moving an atom of Se in BiSe₂ by 1.6 Å, and another search could end elsewhere.", "Alone, the slab of BiSe₂ has rearranged, moving an atom of Se by 3.5 Å. Its bare levels are that slab's, and the work is measured against it.", "The comparison with measurements had no search of the whole zone, and took every spin–orbit shift from r²SCAN, so it doesn't test how the edges of Te and BiSe₂ are found here."]}, "run_times": ["structure search with the learned potential PET-MAD and D3 (252 atoms): 594 s on 16 vCPUs (AMD EPYC).", "r²SCAN+rVV10 potentials and edges of a bulk crystal in our DFT code, 2 runs (3 to 12 atoms): 4 to 14 s each on 16 vCPUs (AMD EPYC).", "HSE06 band edges of a bulk crystal in our DFT code, 2 runs (3 to 12 atoms): 7 to 15 s each on 16 vCPUs (AMD EPYC).", "r²SCAN+rVV10 relaxation of a slab in our DFT code (252 atoms): 501 s on 60 vCPUs (Intel Xeon).", "r²SCAN+rVV10 single point of a slab in our DFT code (252 atoms): 323 s on 60 vCPUs (Intel Xeon).", "r²SCAN+rVV10 relaxation of a slab in our DFT code, 2 runs (108 to 144 atoms): 381 to 449 s each on 16 vCPUs (Intel Xeon).", "r²SCAN+rVV10 single point of a slab in our DFT code, 2 runs (108 to 144 atoms): 129 to 628 s each on 16 vCPUs (AMD EPYC, Intel Xeon).", "r²SCAN+rVV10 relaxation of a slab in our DFT code, with no result as it stopped with an error, 2 runs: 413 to 449 s each on 16 vCPUs (Intel Xeon).", "r²SCAN+rVV10 single point of a slab in our DFT code, with no result as it stopped with an error, 2 runs: 442 to 767 s each on 16 vCPUs (Intel Xeon).", "HSE06 band edges of Te, at listed points and over the zone, in our DFT code (3 atoms): 18 s on 16 vCPUs (AMD EPYC).", "HSE06 band edges of Te over the zone, without and with spin–orbit coupling, each started from r²SCAN, in our DFT code (3 atoms): 130 s on 16 vCPUs (Intel Xeon).", "HSE06 band edges of BiSe₂, at listed points and over the zone, in our DFT code (12 atoms): 23 s on 16 vCPUs (AMD EPYC).", "HSE06 band edges of BiSe₂ over the zone, without and with spin–orbit coupling, each started from r²SCAN, in our DFT code (12 atoms): 514 s on 16 vCPUs (Intel Xeon)."]}